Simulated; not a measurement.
{"formula": "Sr4Hf3ZrO12", "space_group": "P-1", "property": "pair of antisites", "of": {"defect": "Hf and Zr on each other's sites", "charge": 0}, "method": {"name": "r²SCAN supercell, relaxed in a fixed cell", "program": "dft", "known_error": "It wasn't checked against measurement; in our tests larger cells changed it by up to 0.52 eV, and may change it by more where the two atoms aren't neighbours or leave their sites."}, "notes": ["Two nearby atoms of unlike elements, from among Hf, Sr and Zr, were exchanged in a supercell of 80 atoms that repeats every 11.5 Å, and all atoms were relaxed in the fixed cell.", "Only the neutral defect was calculated, though in a crystal with a gap a charged one may cost less.", "An element's sites are numbered in the order in which the structure lists them.", "The values leave out spin–orbit coupling.", "The remaining notes are on the crystal's structure and ground state.", "The gap in r²SCAN is typically 20 to 30% too narrow, by our tests."], "values": {"energy_to_exchange_two_nearby_atoms_eV": 0.0}, "structure": {"cell": {"a": 5.775, "b": 5.808, "c": 8.176, "alpha": 89.99, "beta": 89.99, "gamma": 90}, "sites": [["Sr", "2i", 0.0059, 0.4725, 0.2493], ["Sr", "2i", 0.4941, 0.9727, 0.2493], ["Hf", "1a", 0, 0, 0], ["Hf", "1b", 0, 0, 0.5], ["Hf", "1e", 0.5, 0.5, 0], ["Zr", "1h", 0.5, 0.5, 0.5], ["O", "2i", 0.0701, 0.9843, 0.7501], ["O", "2i", 0.2139, 0.716, 0.4629], ["O", "2i", 0.2184, 0.7185, 0.0368], ["O", "2i", 0.2816, 0.2184, 0.0371], ["O", "2i", 0.284, 0.2142, 0.4627], ["O", "2i", 0.4291, 0.4836, 0.7511]], "relaxed_in": "r²SCAN", "starting_structure": "a guess, made by putting other elements into another crystal's structure, and relaxing or resizing it with learned potentials"}, "ground_state": {"method": "r²SCAN", "program": "dft", "energy_above_hull_meV_per_atom": 0, "magnetic_order": "none"}, "notes_on_the_results": {"notes": ["The cheapest pair is Hf1–Zr (5.79 Å), whose exchange takes 0.00 eV.", "The mean distance to the atoms that were nearest to each site goes from 2.09 to 2.10 Å with Zr on Hf1's site (6 O) and from 2.10 to 2.08 Å with Hf on Zr's site (6 O).", "The crystal's gap in r²SCAN is 4.61 eV, and the swap leaves no level deep in it, and no free electrons or holes.", "A learned potential (PET-OMat) gave DFT its first guesses, and found no other low minimum by pushing the atoms around this pair, leaving aside any in which it goes back. Also relaxed: Hf2–Zr (4.10 Å), at the same energy; Hf3–Zr (4.09 Å), at the same energy. Further pairs were relaxed only with that potential, which puts Sr1–Zr (3.52 Å), Sr1–Zr (3.57 Å), Hf3–Sr1 (3.51 Å) and 13 more higher, though it can misrank them."]}, "run_times": {"this_property": ["The learned potential PET-OMat, relaxations of a supercell with an antisite pair (80 atoms, 19 defect positions): 59 s on 16 vCPUs (AMD EPYC).", "r²SCAN relaxation in a fixed cell, 4 runs (80 atoms, 8 k-points): from 24 s (3 steps) to 35 s (4 steps) on 16 vCPUs (AMD EPYC), summing to 1.9 min.", "r²SCAN single point, 10 runs: from 15 s (20 atoms, 108 k-points) to 89 s (80 atoms, 3×3×3 k-mesh) on 16 vCPUs, summing to 8.4 min.", "r²SCAN single point (20 atoms, 32 k-points): 16 s on 4 vCPUs (AMD EPYC).", "Together these used 3.0 vCPU-hours.", "Its runs, timed or not, include those on the perfect crystal."]}}